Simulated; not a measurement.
{"material": "Fm-3m TiC(100) on Fm-3m GeTe(100)", "family": "metals on semiconductors and insulators", "design": {"substrate": "GeTe Fm-3m", "film": "TiC", "fit": 1}, "method": "One abrupt interface between two stoichiometric slabs in vacuum, at 0 K, with the film strained to the substrate. Indices are on the axes of each space group's standard setting. Each crystal was relaxed beforehand in r²SCAN+rVV10 in VASP. The learned potential PET-MAD ranked its faces and endings, and with D3 chose the arrangement, and but for magnetic metals and some other magnets set the film's thinning and inner displacements and each slab's far face, which DFT holds as they are. r²SCAN+rVV10 in our DFT code (PAW, 480 eV, dipole correction) relaxed up to 6 Å on each side of the interface, and the same atoms of each slab alone, for up to three pairs of endings. The values are those of the pair with the highest work of separation less the cost of its two cuts, which is the potential's less what the bare slabs gain in DFT. Band edges are those of the unstrained bulk crystals in HSE06, plus any spin–orbit shift from r²SCAN in VASP, lined up by the atoms' potentials in each slab's middle, and followed to the interface along any field there.", "check_against_measurements": {"summary": "The barriers were compared with published measurements on 249 pairs, whatever face was measured and with a pair's two barriers related by its measured gap, and were 0.45 eV off for electrons and 0.53 for holes (root mean square), with the largest misses on wide gaps. Their differences between two substrates under one metal beat predicting none, though for electrons only narrowly without the gaps of over 5 eV, but those between two metals on one substrate didn't: they were 0.44 eV off against 0.38, though 70% of those measured at 0.2 eV or more had the right sign. The works were compared with those of 62 pairs, mostly from liquid drops on ceramics or glass and then raised by 28% (the median by which the solid metals' calculated surface energies exceed their liquids' measured surface tensions), and were 0.76 J/m² too high on average, most of all on nitrides, SiC and diamond, and their differences were worse than predicting none (1.04 against 0.54 J/m²). The dipole is unchecked. Where two metals' barriers were calculated to differ by 0.65 eV or more, the measured difference was typically a third of that, so a ranking of metals is the calculation's, and may not hold in real contacts. The 25 electron barriers that were calculated at 0.6 eV or less, with 1.5 eV or more for holes, were 0.5 eV too low on average. About a fifth of the library was added after this comparison: most of its magnets, ordered alloys and semimetals, every crystal of over 24 atoms, and those with Pr, Nd or a noble gas. Eleven electron barriers with those metals, seven of them Cr's, were then 0.77 eV off, or 0.43 without Cr on BN, which was 2.2 eV too low. Three more were stopped unfinished.", "properties": {"electron barrier": {"bar": "missed, with an error in a change of substrate of 0.63 eV, against a bar of 0.40 and 1.31 for predicting no change", "least_change_taken_as_resolved": "0.65 eV"}, "hole barrier": {"bar": "missed, with an error in a change of substrate of 0.80 eV, against a bar of 0.40 and 1.71 for predicting no change", "least_change_taken_as_resolved": "0.8 eV"}}, "failed": {"a barrier's change between two metals on one substrate": "an error of 0.44 eV, against a bar of 0.40 and 0.38 for predicting no change", "work of separation": "an error in a change of 1.04 J/m², against a bar of 0.45 and 0.54 for predicting no change"}}, "warnings": ["Spin–orbit coupling may close or invert GeTe's gap, which these edges don't allow for, so they may be out by a few tenths of an eV.", "Nothing tests how far the two crystals would react in time, or whether this interface could be grown. Other faces, endings or oxygen contents can give very different values."], "caution": "Some of these results are doubtful; see the notes after them.", "substrate": {"formula": "GeTe", "space_group": "Fm-3m", "lattice_lengths_A": [5.945, 5.945, 5.945], "face": "(100)", "cells_in_the_ending": 1, "outer_planes_before_relaxing": "GeTe, GeTe at 3.0 Å", "on_the_relaxed_bare_face": "each element's outermost atom lies at a depth of 0.0 Å for Te and 0.2 Å for Ge", "hse06_gap_eV": 0.28, "r2scan_rvv10_gap_without_spin_orbit_coupling_eV": 0.12, "spin_orbit_coupling_included": true, "bare_ionisation_energy_eV": 4.28, "bare_electron_affinity_eV": 4.0}, "film": {"formula": "TiC", "space_group": "Fm-3m", "lattice_lengths_A": [4.326, 4.326, 4.326], "face": "(100)", "cells_in_the_ending": 1, "outer_planes_before_relaxing": "TiC, TiC at 2.2 Å", "on_the_relaxed_bare_face": "each element's outermost atom lies at a depth of 0.0 Å for C and 0.1 Å for Ti", "note": "The lattice lengths are the unstrained crystal's, and the bare levels the strained film's.", "bare_work_function_eV": 4.59}, "fit": "2 cells of TiC(100) on 1 of GeTe(100), with [010] along [011], in 17.7 Å² and 40 atoms; the film is strained by −2.8% and −2.8% in the plane and +1.5% along its normal", "values": {"electron_barrier_eV": 0.59, "hole_barrier_eV": -0.3, "work_of_separation_J_per_m2": 0.94, "shortest_distance_across_A": 2.14, "interface_dipole_eV": 0.01}, "standard_errors": {"electron_barrier_eV": 0.3, "hole_barrier_eV": 0.3, "interface_dipole_eV": 0.3}, "definitions": {"electron_barrier_eV": "The substrate's conduction edge less the Fermi level.", "hole_barrier_eV": "The Fermi level less the substrate's valence edge.", "work_of_separation_J_per_m2": "The energy to part the interface into two relaxed slabs, with the film still strained.", "shortest_distance_across_A": "The shortest distance between an atom of the substrate and one of the film.", "interface_dipole_eV": "How far joining raises the film's levels against the substrate's, from where a common vacuum level puts them.", "standard_errors": "Rough allowances for tied endings, a field in a slab, charge in r²SCAN's bands or a semimetal's gap on the k-mesh. They aren't statistical, and leave out the method's own error."}, "search": ["the learned potential PET-MAD, with D3's dispersion, relaxed 32 placings, and has a work of separation of 1.20 J/m² for this one", "GeTe ends, before relaxing and in one cell of its face, in GeTe, GeTe at 3.0 Å", "TiC ends, before relaxing and in one cell of its face, in TiC, TiC at 2.2 Å"], "other_endings": [], "bonding": "shortest distance across 2.14 Å (C–Ge, the film's atom first); contacts within 1.17 times their covalent radii and 0.7 Å of both atoms' shortest: C–Ge 5.7 per nm² at 2.14 Å, Ti–Ge 5.7 per nm² at 2.64 Å, Ti–Te 5.7 per nm² at 3.23 Å", "structure": {"cell_A": [[4.204, 0.0, 0.0], [0.0, 4.204, 0.0], [0.0, 0.0, 48.0]], "symbols": "Ge Te Ge Te Ge Te Ge Te Ge Te Ge Te Ge Te Ge Te Ti C Ti C Ti C Ti C Ti C Ti C Ti C Ti C Ti C Ti C Ti C Ti C", "substrate_atoms": 16, "positions_from_the_learned_potential_A": [[2.1, 2.27, 6.83], [0.0, 4.08, 6.66], [4.2, 0.09, 9.49], [2.1, 2.0, 9.61], [2.1, 2.1, 12.63], [0.0, 0.0, 12.63], [0.0, 0.0, 15.61], [2.1, 2.1, 15.61], [2.1, 2.1, 18.58], [0.0, 0.0, 18.58], [0.0, 0.0, 21.55], [2.1, 2.1, 21.55], [1.83, 2.09, 24.54], [0.01, 4.2, 24.48], [1.09, 4.18, 28.28], [2.5, 2.08, 27.32], [1.78, 4.18, 41.23], [1.78, 2.08, 41.34], [1.78, 2.08, 39.11], [1.77, 4.18, 39.13], [1.77, 4.18, 36.94], [1.78, 2.08, 36.95], [1.78, 2.08, 34.76], [1.77, 4.18, 34.74], [1.77, 4.18, 32.61], [1.78, 2.08, 32.54], [1.77, 2.08, 30.44], [1.78, 4.18, 30.25], [3.88, 2.08, 41.23], [3.88, 4.18, 41.34], [3.88, 4.18, 39.11], [3.88, 2.08, 39.13], [3.88, 2.08, 36.94], [3.88, 4.18, 36.95], [3.88, 4.18, 34.76], [3.88, 2.08, 34.75], [3.88, 2.08, 32.59], [3.87, 4.18, 32.56], [3.85, 4.18, 30.48], [3.88, 2.08, 30.41]], "relaxed_positions_A": [[2.1, 2.27, 6.83], [0.0, 4.08, 6.66], [4.2, 0.09, 9.49], [2.1, 2.0, 9.61], [2.1, 2.1, 12.63], [0.0, 0.0, 12.63], [0.0, 0.0, 15.61], [2.1, 2.1, 15.61], [2.1, 2.1, 18.58], [0.0, 0.0, 18.58], [0.0, 0.0, 21.55], [2.1, 2.1, 21.55], [1.84, 2.1, 24.46], [-0.03, 4.2, 24.5], [1.12, 4.18, 28.26], [2.57, 2.08, 27.32], [1.77, 4.18, 41.24], [1.77, 2.08, 41.35], [1.77, 2.08, 39.12], [1.77, 4.18, 39.14], [1.77, 4.18, 36.95], [1.77, 2.08, 36.96], [1.77, 2.08, 34.78], [1.77, 4.18, 34.75], [1.76, 4.18, 32.61], [1.77, 2.08, 32.56], [1.78, 2.08, 30.45], [1.79, 4.18, 30.29], [3.87, 2.08, 41.24], [3.87, 4.18, 41.35], [3.87, 4.18, 39.12], [3.87, 2.08, 39.14], [3.87, 2.08, 36.95], [3.87, 4.18, 36.96], [3.87, 4.18, 34.77], [3.87, 2.08, 34.77], [3.87, 2.08, 32.6], [3.87, 4.18, 32.57], [3.86, 4.18, 30.47], [3.88, 2.08, 30.41]], "largest_force_eV_per_A": 0.043}, "notes_on_the_results": {"known_limit": "Against measurements of liquid metals on crystals with a gap, this method's works of separation did worse than predicting no change. They are those of ideal, clean faces, and can be many times the measured ones, above all on diamond, SiC and nitrides. Our DFT code often warns that a k-mesh, which is shifted off Γ, lacks the crystal's symmetry. For 107 bulk crystals with that warning, the HSE06 gaps were within 0.1 eV of VASP's. Its effect on the slabs is untested. ", "warnings": ["The Fermi level has reached r²SCAN's own valence band, whose carriers hold it back, so the barriers are less sure. The edges are read just behind the relaxed atoms.", "A negative barrier's size isn't reliable, since the edges were corrected after the charge had settled, and the k-mesh misses the band's extremum. It means that there is little or no barrier, and that the other is about the gap.", "The joined cell has rearranged, moving an atom of Ge in GeTe by 1.4 Å, and another search could end elsewhere."]}, "run_times": ["structure search with the learned potential PET-MAD and D3 (40 atoms): 74 s on 16 vCPUs (AMD EPYC).", "r²SCAN+rVV10 potentials and edges of a bulk crystal in our DFT code (2 atoms): 3 s on 16 vCPUs (AMD EPYC).", "HSE06 band edges of a bulk crystal in our DFT code (2 atoms): 5 s on 16 vCPUs (AMD EPYC).", "r²SCAN+rVV10 relaxation of a slab in our DFT code, 3 runs (16 to 40 atoms): 23 to 171 s each on 16 vCPUs (AMD EPYC, Intel Xeon).", "r²SCAN+rVV10 single point of a slab in our DFT code, 3 runs (16 to 40 atoms): 14 to 81 s each on 16 vCPUs (AMD EPYC, Intel Xeon)."]}